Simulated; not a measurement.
{"film": "amorphous In–Ga oxide (In:Ga = 1:1)", "defect": "a doubly ionised oxygen vacancy", "series": "Oxygen vacancies in whole cells of amorphous In–Ga–Zn oxides, from film to film", "method": "Plane-wave PAW DFT in our DFT code, at the one k-point (¼, ¼, ¼) and at the film's own fixed lattice. r²SCAN found the structures, with the middle of a smooth cutoff at 330 eV in the searches and then at 540 eV. HSE06, DD-PBE0 and HISS are single points at those structures, at 510 eV. DD-PBE0 has 1/ε∞ = 0.275 of exact exchange, by the film's calculated ε∞, and HISS is a double range-separated hybrid. An even number of electrons was relaxed without spin, and then tested for a lower magnetic state in r²SCAN, but not in the hybrids. \"HSE06, relaxed\" has each structure converged again in HSE06. The search alone was at the k-point (½, ½, ½). A site is named by the metals about its O in the perfect film. A vacancy's site is the O's place that is left over when all O are matched to those by the least movement. The vacancy was relaxed at every O, and again with each near O halfway into it. Further starts came from a learned potential, which relaxed nine hard shakes at every O, and annealed the 16 lowest sites for 16 ps at up to 900 K. The neutral vacancy was relaxed at every O and about the lowest ionised forms, with metals drawn together, but had no anneal of its own, which may raise the level. A neutral form counts only if it keeps its electrons, though one that gives them to the conduction band may lie lower. A minimum or a hop wasn't kept if its atoms that move over 0.5 Å (16 or more, for a neutral form) form a chain across the cell, and so join their own images. A glass can relax for good when it's disturbed. So at low or limiting minima the defect was undone and the film relaxed, and any gain of over 0.05 eV was added back there, and at each minimum that is nearer to that film than to the first. That test can miss a gain, so a low site may still owe some of its depth to one. It can also find a gain that a form hadn't taken, which puts that form too high. A vacancy's O was put back in its own place and in other holes, 24 of them for the lowest sites. Hops between those minima were then tried in rounds, the likeliest to carry the flow first, by nudged elastic bands, and each saddle was converged and relaxed down both sides. It gets the lesser of their gains, and lies no lower than either. A converged elastic band also joins its own ends, at its top, and a low one that failed to was run longer, with twice the images. A band can step over a narrow saddle or a gain, or pass through a minimum or a hop that spans the cell, and so may join its ends too low. A minimum's chain across the cell was counted from the first film. But once the search had ended, up to two refused minima of charge +2 were tested further, if they lay over 0.05 eV under the lowest and had no chain as counted from a film that had relaxed for good. Each was kept if it stayed that low after more tests for a gain, and also after allowing for its change against plain vacancies in a cell four times as large. A gain that those tests found was also added back at any kept minimum that is nearer to its film than to every earlier one. The long-range barrier is the top of the lowest way that was found from a site to its own periodic image, over the cell's lowest site, without the zero-point energy. The diffusivity D is that of one defect in equilibrium on the whole periodic network, as the mean of three axes. The search aims at the lowest way in any direction, so D is often that of one channel, which repeats from cell to cell. Rates are from harmonic transition-state theory with quantum modes and no thermal expansion, times Skodje and Truhlar's tunnelling factor for a parabolic barrier. A prefactor is one saddle's rate divided by exp(−barrier/kT), so it includes the zero-point energy, which the barrier leaves out. Every method's rate has r²SCAN's prefactor, in which any other mode within 15 cm⁻¹ of zero counts as 15. The modes are the whole cell's, at the search's settings. A site's share of the time includes its vibrations' free energy, and a rate from the lowest site counts only for that site's share. Only the sites and saddles that matter most were converged at 540 eV, and have their own hybrids and modes. The rest keep the search's energies, moved as those moved on average, though a hybrid can reorder them by a few tenths of an eV. A linear fit of ours, of the hybrids' energies to interatomic distances, then picked any further minima of charge +2 that a hybrid might put under the lowest, and up to three of those were converged too. One was passed over if it lay in another relaxed film, or if its own or a neighbour's undoing showed a gain in r²SCAN, or by that fit one of over half its depth in a hybrid. No value is the fit's. It also picked saddles to converge, where their assumed heights made a hybrid's way across seem too low or too high. A step's free energy is never taken as lower than that of either end. Where unconverged minima more than halved D in that way, the weightiest were converged too. A missed hop would make D too low, and a missed deeper site too high. A real film also has rarer and deeper sites than one cell, and other defects that trap, so fewer defects should move more slowly there. A formation energy has the Fermi level at the same method's conduction edge, with the atoms at rest, counts O from ½O₂ and H from ½H₂, and has Kumagai and Oba's correction for a charge's images, as the mean over the cell's converged structures at that charge. The level is the Fermi level at which the lowest forms that were found at the two charges tie, wherever they lie in the cell. It's counted from that edge, so one in the gap is negative. D is the vacancy's, as the net flow of O that it carries, and not a tracer's. D at the edge is for the Fermi level at the conduction edge, if the ionised vacancy freely becomes the cell's lowest neutral one, which is assumed not to move. That one's hops would raise it, and a lower neutral form would lower it. It leaves out the charge +1, and the change in vibrations between those two. In, Ga and Zn count as bonded to O within 2.65, 2.35 and 2.5 Å, and to H within 2.45, 2.2 and 2.25. A bond to O is broken or made if it passes that by 0.15 Å on both sides.", "film's_making": "The film is modelled by 8 cubic, periodic and stoichiometric cells of 180 atoms, with no surface and no hydrogen of their own. A learned potential cooled each from a melt, at 10 K/ps from 1,900 to 700 K, at no pressure. r²SCAN relaxed the cells to zero pressure, though a cube keeps a shear stress of about 1 GPa, and aged them: it put a vacancy (neutral, and +2) or a proton at each O, or a hydride beside each metal atom, relaxed, undid that and relaxed again, and kept any form that was over 0.04 eV lower with no O–O or metal–metal bond. A wider search can still find lower ones. A sputtered or ALD film isn't made so, and its structure may differ.", "known_errors": "An ionised vacancy's change fills much of so small a cell, so one cell's figures are rough. In six cells of different compositions, r²SCAN's search went on with more starts at every O, about 65% more hops and a longer anneal at 1,000 K. That found a lower way across in three, by 0.10 to 0.32 eV, and moved the barrier by 0.13 eV (root mean square; 9%) and D at 300 °C by 0.9 of a decade. In 12 cells the lowest site and the two weightiest saddles were converged again in a cell eight times as large, in r²SCAN at the lower cutoff and with no new search. The heights of 19 saddles moved by 0.27 eV (root mean square; 19% of the mean barrier), and by up to 0.8, while 5 didn't converge. None of those cells was of lowered density. A minimum that is nearer to several relaxed films than to the first takes the greatest of their gains, which may be too much. At the search's own sites every method takes r²SCAN's gain, which the lowest has in about a third of the cells. Some of a site's depth in a hybrid may be a gain of the film's that r²SCAN lacks. The remaining tests were of single hops in such films. At the full cutoff and with opposite finite differences, 12 hops' r²SCAN prefactors moved by 0.08 of a decade (root mean square; 20%), but the harmonic approximation itself wasn't tested. At the same structures, 31 r²SCAN barriers differed in VASP by 0.05 eV (root mean square; 6%). Against the RPA at the same structures, 36 barriers of defects with H were on average 12% lower in r²SCAN, and 7 to 8% in HSE06 and DD-PBE0, while HISS's scattered by 12%. For 24 of bare vacancies, the root mean square difference was 5% in HSE06 and DD-PBE0, 10% in r²SCAN and 14% in HISS.", "lab_check": "We found no measured barrier or rate that is known to be this defect's, so these values are unchecked. Models of films' anneals and transistors' drift that were built on like calculations have missed their tests against measurements.", "cell": {"name": "cell 7", "atoms": "In36 Ga36 O108", "side_Å": 13.26, "film's_density_g/cm³": 6.02, "defects_per_cm³": "4e+20"}, "search": "810 relaxations and 630 tried hops gave 618 minima and 379 saddles that were kept. Of those, 7 sites and 1 tops were converged at 540 eV and kept, which in r²SCAN at 300 °C have 93% of the defect's time and 99% of the resistance. The main ones are given.", "lowest_sites": [{"site": "O 104 (Ga3)", "film's_change": {"furthest_move": "O by 1.76 Å", "move_over_0.5_Å": "7 O and 4 Ga", "bonds_broken": "3 In–O and 3 Ga–O", "bonds_made": "1 In–O and 6 Ga–O"}, "over_the_lowest_eV": {"r²SCAN": 0.0, "HSE06": 0.0, "DD-PBE0": 0.0, "HISS": 0.19, "HSE06, relaxed": 0.0}, "share_of_the_defect's_time_in_r²SCAN": {"100 °C": "30%", "400 °C": "8%"}, "notes": ["Here or in a minimum beside it the film itself has relaxed for good, for which 0.21 eV, from the search, was added to every method's energy."]}, {"site": "O 168 (InGa2)", "film's_change": {"furthest_move": "O by 1.83 Å", "move_over_0.5_Å": "4 O, 4 Ga and 1 In", "bonds_broken": "3 In–O and 2 Ga–O", "bonds_made": "2 In–O and 5 Ga–O"}, "over_the_lowest_eV": {"r²SCAN": 0.06, "HSE06": 0.1, "DD-PBE0": 0.1, "HISS": 0.29, "HSE06, relaxed": 0.1}, "share_of_the_defect's_time_in_r²SCAN": {"100 °C": "19%", "400 °C": "11%"}}, {"site": "O 168 (InGa2)", "film's_change": {"furthest_move": "O by 1.87 Å", "move_over_0.5_Å": "6 O, 4 Ga and 1 In", "bonds_broken": "4 In–O and 2 Ga–O", "bonds_made": "3 In–O and 5 Ga–O"}, "over_the_lowest_eV": {"r²SCAN": 0.1, "HSE06": 0.1, "DD-PBE0": 0.09, "HISS": 0.23, "HSE06, relaxed": 0.1}, "share_of_the_defect's_time_in_r²SCAN": {"100 °C": "46%", "400 °C": "58%"}}, {"site": "O 159 (InGa2)", "film's_change": {"furthest_move": "O by 1.54 Å", "move_over_0.5_Å": "6 O, 4 Ga and 1 In", "bonds_broken": "4 In–O and 3 Ga–O", "bonds_made": "3 In–O and 2 Ga–O"}, "over_the_lowest_eV": {"r²SCAN": 0.44, "HSE06": 0.21, "DD-PBE0": 0.14, "HISS": 0.0, "HSE06, relaxed": 0.19}, "share_of_the_defect's_time_in_r²SCAN": {"100 °C": "0%", "400 °C": "0%"}, "notes": ["The fit picked this site."]}], "lowest_way_across_in_r²SCAN": {"steps": 14, "sites": "O 113 (In2Ga2), O 169 (In3Ga), O 159 (InGa2), O 82 (In2Ga), O 104 (Ga3), O 113 (In2Ga2)"}, "limiting_steps": [{"step": "O moves into the vacancy", "top": "a saddle", "sites": ["Ga3", "In2Ga2"], "O_moves_Å": 1.64, "film's_change": {"furthest_move": "O by 1.64 Å", "move_over_0.5_Å": "5 O and 3 Ga", "bonds_broken": "1 In–O and 2 Ga–O", "bonds_made": "2 Ga–O"}, "moving_O's_metals": "Ga at 1.84 Å (4 O), Ga at 1.88 Å (4 O), Ga at 2.16 Å (5 O)", "atoms_within_3.5_Å_of_the_moving_O_xyz": "O 0.00 0.00 0.00; Ga -0.98 0.43 -1.50; Ga 1.36 1.16 0.59; Ga 1.18 -1.62 0.80; Ga -1.92 -1.23 0.89; O -0.41 -1.69 1.84; O 2.52 -0.28 0.18; O -2.43 -0.43 -0.80; O 1.41 2.63 -0.49; O -1.21 2.20 -1.73; O 1.33 1.49 2.39; O 0.83 -3.14 -0.25; O -0.40 0.16 -3.28", "imaginary_wavenumber_cm⁻¹": 72, "over_the_lowest_site_eV": {"r²SCAN": 1.33, "HSE06": 1.34, "DD-PBE0": 1.37, "HISS": 1.75, "HSE06, relaxed": 1.33}, "prefactor_from_r²SCAN's_lowest_site_THz": {"100 °C": 13.0, "200 °C": 12.0, "300 °C": 12.0, "400 °C": 11.0}, "share_of_the_network's_resistance_in_r²SCAN": {"100 °C": "100%", "400 °C": "98%"}, "sets_the_barrier_in": ["r²SCAN", "HSE06", "DD-PBE0", "HISS", "HSE06, relaxed"]}], "long-range_barrier_eV": {"r²SCAN": 1.33, "HSE06": 1.33, "DD-PBE0": 1.37, "HISS": 1.75, "HSE06, relaxed": 1.33}, "its_range_across_methods": {"eV": 0.42, "percent_of_their_mean": 29}, "that_barrier_plus_the_lowest_site's_formation_energy_eV": {"r²SCAN": 3.13, "HSE06": 3.31, "DD-PBE0": 4.16, "HISS": 4.46, "HSE06, relaxed": 3.36}, "plainly_relaxed_vacancies_over_the_lowest_site_in_r²SCAN_eV": {"least": 0.21, "median": 1.51}, "level_(+2/0)_between_the_lowest_forms,_from_the_conduction_edge_eV": {"r²SCAN": 0.34, "HSE06": 0.15, "DD-PBE0": -0.23, "HISS": 0.0, "HSE06, relaxed": 0.12}, "diffusivity": {"100 °C": {"log10_of_D_in_cm²/s": {"r²SCAN": -19.6, "HSE06": -19.6, "DD-PBE0": -20.3, "HISS": -24.5, "HSE06, relaxed": -19.7}, "range_in_decades": 5.0, "log10_of_D_at_the_edge": {"r²SCAN": -19.6, "HSE06": -19.6, "DD-PBE0": -25.8, "HISS": -24.9, "HSE06, relaxed": -19.7}}, "200 °C": {"log10_of_D_in_cm²/s": {"r²SCAN": -16.0, "HSE06": -16.1, "DD-PBE0": -16.6, "HISS": -20.0, "HSE06, relaxed": -16.1}, "range_in_decades": 3.9, "log10_of_D_at_the_edge": {"r²SCAN": -16.0, "HSE06": -16.1, "DD-PBE0": -20.6, "HISS": -20.2, "HSE06, relaxed": -16.1}}, "300 °C": {"log10_of_D_in_cm²/s": {"r²SCAN": -13.8, "HSE06": -13.9, "DD-PBE0": -14.3, "HISS": -17.0, "HSE06, relaxed": -13.9}, "range_in_decades": 3.3, "log10_of_D_at_the_edge": {"r²SCAN": -13.8, "HSE06": -13.9, "HSE06, relaxed": -13.9}}, "400 °C": {"log10_of_D_in_cm²/s": {"r²SCAN": -12.2, "HSE06": -12.3, "DD-PBE0": -12.7, "HISS": -15.0, "HSE06, relaxed": -12.3}, "range_in_decades": 2.8, "log10_of_D_at_the_edge": {"r²SCAN": -12.2, "HSE06": -12.3, "DD-PBE0": -14.9, "HISS": -15.1, "HSE06, relaxed": -12.3}}}, "Arrhenius_fit_of_D": {"activation_energy_eV": {"r²SCAN": 1.22, "HSE06": 1.22, "DD-PBE0": 1.26, "HISS": 1.59, "HSE06, relaxed": 1.22}, "log10_of_D0_in_cm²/s": {"r²SCAN": -3.0, "HSE06": -3.1, "DD-PBE0": -3.2, "HISS": -3.1, "HSE06, relaxed": -3.2}}, "notes": ["In the search, the defect was undone at 41 minima of charge +2, and gains of up to 0.21 eV were added back at 3 of all 618. Without that, r²SCAN's barrier in the search would be 1.52 eV and not 1.32.", "Of the minima that the fit picked, 2 were converged and kept."], "run_times": ["rough r²SCAN relaxations of a search, in our DFT code, 22 runs (180 atoms): 33 to 330 s each on 8 vCPUs (AMD EPYC, Intel Xeon).", "rough r²SCAN searches for saddles, from guesses or nudged elastic bands, with their descents, in our DFT code, 207 runs (179 atoms): 33 to 148 s each on one H200.", "rough r²SCAN relaxations of a search, in our DFT code, 137 runs (180 atoms): 8 to 36 s each on one H200.", "rough r²SCAN relaxations of a search, in our DFT code, 7 runs (180 atoms): 12 to 31 s each on one H100.", "rough r²SCAN searches for saddles, from guesses or nudged elastic bands, with their descents, in our DFT code, 3 runs (179 atoms): 79 to 106 s each on one H100.", "rough r²SCAN nudged elastic bands with twice the images, and their saddles and descents, in our DFT code, 2 runs (179 atoms): 65 to 80 s each on one H200.", "r²SCAN relaxation and single point, in our DFT code, 5 runs (179 atoms): 12 to 17 s each on one H200.", "single points in HSE06, DD-PBE0, HISS, with the search for lower states, in our DFT code, 6 runs (179 atoms): 40 to 71 s each on one H200.", "HSE06 relaxation and single point, in our DFT code, 5 runs (179 atoms): 21 to 29 s each on one H200.", "the whole cell's rough r²SCAN force constants, by finite differences, in our DFT code, 6 runs (179 atoms): 122 to 163 s each on one H200.", "r²SCAN saddle search and single point, in our DFT code (179 atoms): 15 s on one H200.", "HSE06 saddle search and single point, in our DFT code (179 atoms): 31 s on one H200.", "the molecule O₂ in each method, in our DFT code (2 atoms): 256 s on 8 vCPUs (AMD EPYC).", "r²SCAN relaxation and single point, in our DFT code, 2 runs (179 atoms): 183 to 200 s each on 8 vCPUs (AMD EPYC).", "single points in HSE06, DD-PBE0, HISS, with the search for lower states, in our DFT code, 2 runs (179 atoms): 40 to 53 s each on one H100.", "HSE06 relaxation and single point, in our DFT code, 2 runs (179 atoms): 22 to 25 s each on one H100.", "the whole cell's rough r²SCAN force constants, by finite differences, in our DFT code, 2 runs (179 atoms): 134 to 154 s each on one H100."]}